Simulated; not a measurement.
{"material": "Pm-3m Ca₃BiN(110) on P-4m2 InGaAs₂(112) [zincblende (110)]", "family": "junctions of semiconductors and insulators", "design": {"substrate": "InGaAs2", "film": "Ca3BiN", "fit": 1}, "method": "One abrupt interface between two stoichiometric slabs in vacuum, at 0 K, with the film strained to the substrate. Indices are on the axes of each space group's standard setting. Each crystal was relaxed beforehand in r²SCAN+rVV10 in VASP. The learned potential PET-MAD ranked its faces and endings, and with D3 chose the arrangement, and but for magnetic metals and some other magnets set the film's thinning and inner displacements and each slab's far face, which DFT holds as they are. r²SCAN+rVV10 in our DFT code (PAW, 480 eV, dipole correction) relaxed up to 6 Å on each side of the interface, and the same atoms of each slab alone, for up to three pairs of endings. The values are those of the pair with the highest work of separation less the cost of its two cuts, which is the potential's less what the bare slabs gain in DFT. Band edges are those of the unstrained bulk crystals in HSE06, plus any spin–orbit shift, lined up by the atoms' potentials in each slab's middle, and followed to the interface along any field there. The spin–orbit shifts of Ca₃BiN are HSE06's own, on that build. They're how far the whole zone's edges move, against the mean potential, when the coupling is turned on. The spin–orbit shifts of InGaAs₂ are from r²SCAN in VASP.", "check_against_measurements": {"summary": "The valence offsets were compared with published measurements on 103 pairs, whatever face was measured, and the conduction offsets on 40, many of them derived from measured gaps. They were 0.91 and 0.93 eV off (root mean square). Half of the valence offsets were within 0.38 eV, but 19 missed by over 1 eV, and the worst by 3.9 eV. Sorted afterwards, those with a face that is said to be made neutral by a partly filled plane, or with a warning of a field, did no better than predicting no change, and those with a gap of over 6 eV were about 1.2 eV off. The work and the dipole are unchecked. About a fifth of the library was added after this comparison: most of its magnets, ordered alloys and semimetals, every crystal of over 24 atoms, and those with Pr, Nd or a noble gas.", "properties": {"valence offset": {"bar": "missed, with a mean error in a change of 0.92 eV, against a bar of 0.35 and 1.76 for predicting no change", "least_change_taken_as_resolved": "0.95 eV"}, "conduction offset": {"bar": "missed, with a mean error in a change of 0.70 eV, against a bar of 0.35 and 1.42 for predicting no change", "least_change_taken_as_resolved": "0.95 eV"}}}, "warnings": ["InGaAs₂ is a small ordered cell, which stands for a crystal whose mixed atoms are usually disordered. Its gap and band edges may differ from a random one's by a few tenths of an eV.", "Nothing tests how far the two crystals would react in time, or whether this interface could be grown. Other faces, endings or oxygen contents can give very different values."], "caution": "Some of these results are doubtful; see the notes after them.", "substrate": {"formula": "InGaAs2", "space_group": "P-4m2", "lattice_lengths_A": [4.129, 4.129, 5.929], "face": "(112)", "cells_in_the_ending": 1, "outer_planes_before_relaxing": "InGaAs₂, InGaAs₂ at 2.2 Å", "on_the_relaxed_bare_face": "each element's outermost atom lies at a depth of 0.0 Å for As, 0.7 Å for In and 0.8 Å for Ga", "hse06_gap_eV": 0.56, "r2scan_rvv10_gap_without_spin_orbit_coupling_eV": 0.33, "spin_orbit_coupling_included": true, "bare_ionisation_energy_eV": 5.05, "bare_electron_affinity_eV": 4.49}, "film": {"formula": "Ca3BiN", "space_group": "Pm-3m", "lattice_lengths_A": [4.877, 4.877, 4.877], "face": "(110)", "cells_in_the_ending": 1, "outer_planes_before_relaxing": "Ca, CaBiN at 1.7 Å (the cut goes through a plane of Ca₂, and leaves it partly filled, with Ca)", "on_the_relaxed_bare_face": "each element's outermost atom lies at a depth of 0.0 Å for Ca, 1.4 Å for N and 1.4 Å for Bi", "note": "The lattice lengths are the unstrained crystal's, and the bare levels the strained film's.", "hse06_gap_eV": 0.6, "r2scan_rvv10_gap_without_spin_orbit_coupling_eV": 0.7, "spin_orbit_coupling_included": true, "bare_ionisation_energy_eV": 1.55, "bare_electron_affinity_eV": 0.95}, "fit": "3 cells of Ca₃BiN(110) on 2 of InGaAs₂(112), with [1-11] along [11-1], in 97.2 Å² and 193 atoms; the film is strained by −1.5% and −2.2% in the plane and +0.9% along its normal", "values": {"valence_offset_eV": null, "conduction_offset_eV": null, "work_of_separation_J_per_m2": 0.77, "shortest_distance_across_A": 2.85, "interface_dipole_eV": null, "alignment": null}, "standard_errors": {"valence_offset_eV": null, "conduction_offset_eV": null, "interface_dipole_eV": null}, "definitions": {"valence_offset_eV": "The film's valence edge less the substrate's.", "conduction_offset_eV": "The film's conduction edge less the substrate's.", "work_of_separation_J_per_m2": "The energy to part the interface into two relaxed slabs, with the film still strained.", "shortest_distance_across_A": "The shortest distance between an atom of the substrate and one of the film.", "interface_dipole_eV": "How far joining raises the film's levels against the substrate's, from where a common vacuum level puts them.", "standard_errors": "Rough allowances for tied endings, a field in a slab, charge in r²SCAN's bands or a semimetal's gap on the k-mesh. They aren't statistical, and leave out the method's own error."}, "search": ["the learned potential PET-MAD, with D3's dispersion, relaxed 32 placings, and has a work of separation of 0.84 J/m² for this one", "InGaAs₂ ends, before relaxing and in one cell of its face, in InGaAs₂, InGaAs₂ at 2.2 Å", "Ca₃BiN ends, before relaxing and in one cell of its face, in Ca, CaBiN at 1.7 Å (the cut goes through a plane of Ca₂, and leaves it partly filled, with Ca)", "InGaAs₂'s indices are on its ordered cell's axes, and its (112) is the (110) face of its parent zincblende"], "other_endings": [], "bonding": "shortest distance across 2.85 Å (Ca–As, the film's atom first); contacts within 1.17 times their covalent radii and 0.7 Å of both atoms' shortest: Ca–As 6.2 per nm² at 2.85–3.39 Å, Bi–In 1.0 per nm² at 3.16 Å, Ca–In 4.1 per nm² at 3.19–3.52 Å, Ca–Ga 1.0 per nm² at 3.30 Å", "structure": {"cell_A": [[0.0, 8.321, 0.0], [-11.678, 0.0, 0.0], [0.0, 0.0, 60.48]], "symbols": "As In Ga As As In Ga As As In Ga As As In Ga As As In Ga As As In Ga As As In Ga As As In Ga As As In Ga As As In Ga As As In Ga As As In Ga As As In Ga As As In Ga As As In Ga As As In Ga As As In Ga As As In Ga As As In Ga As As In Ga As As In Ga As As In Ga As Ca Ca Bi N Ca Ca Ca Bi N Ca Ca Ca Bi N Ca Ca Ca Bi N Ca Ca Ca Bi N Ca Ca Ca Bi N Ca Ca Ca Bi N Ca Ca Ca Bi N Ca Ca Ca Bi N Ca Ca Ca Bi N Ca Ca Ca Bi N Ca Ca Ca Bi N Ca Ca Ca Bi N Ca Ca Ca Bi N Ca Ca Ca Bi N Ca Ca Ca Bi N Ca Ca Ca Bi N Ca Ca Ca Bi N Ca Ca Ca Bi N Ca Ca Ca Bi N Ca Ca Ca Bi N Ca", "substrate_atoms": 88, "positions_from_the_learned_potential_A": [[-1.53, 1.68, 6.84], [-6.25, 3.92, 7.58], [-0.42, 8.0, 7.65], [-1.76, 6.08, 7.0], [-4.37, 7.96, 9.18], [-2.9, 1.8, 9.12], [-2.91, 5.97, 9.19], [-4.36, 3.97, 9.35], [-1.47, 5.92, 11.23], [-5.86, 8.09, 11.35], [-5.86, 3.9, 11.35], [-1.51, 1.92, 11.38], [-4.38, 3.85, 13.32], [-2.92, 6.02, 13.41], [-2.92, 1.86, 13.41], [-4.38, 8.18, 13.49], [-1.46, 1.8, 15.4], [-0.0, 3.97, 15.49], [-5.84, 8.13, 15.49], [-1.46, 6.13, 15.57], [-4.38, 8.08, 17.48], [-2.92, 1.92, 17.57], [-2.92, 6.08, 17.57], [-4.38, 4.09, 17.65], [-1.46, 6.03, 19.56], [-5.84, 8.19, 19.65], [-0.0, 4.03, 19.65], [-1.46, 2.04, 19.73], [-4.38, 3.98, 21.64], [-2.92, 6.15, 21.73], [-2.92, 1.98, 21.73], [-4.38, 8.31, 21.81], [-1.5, 1.91, 23.76], [-5.8, 4.07, 23.82], [-5.83, 8.27, 23.8], [-1.47, 6.23, 23.9], [-4.48, 8.2, 25.85], [-2.91, 1.97, 25.98], [-2.94, 6.3, 25.9], [-4.35, 4.2, 26.03], [-1.71, 6.14, 28.04], [-5.71, 8.17, 28.21], [-6.36, 4.04, 27.38], [-1.27, 2.16, 28.11], [-7.37, 1.68, 6.84], [-0.41, 3.92, 7.58], [-6.26, 8.0, 7.65], [-7.6, 6.08, 7.0], [-10.21, 7.96, 9.18], [-8.74, 1.8, 9.12], [-8.75, 5.97, 9.19], [-10.2, 3.97, 9.35], [-7.31, 5.92, 11.23], [-0.02, 8.09, 11.35], [-0.02, 3.9, 11.35], [-7.34, 1.92, 11.38], [-10.22, 3.85, 13.32], [-8.76, 6.02, 13.41], [-8.76, 1.86, 13.41], [-10.22, 8.18, 13.49], [-7.3, 1.8, 15.4], [-5.84, 3.97, 15.49], [-0.0, 8.13, 15.49], [-7.3, 6.13, 15.57], [-10.22, 8.08, 17.48], [-8.76, 1.92, 17.57], [-8.76, 6.08, 17.57], [-10.22, 4.09, 17.65], [-7.3, 6.03, 19.56], [-0.0, 8.19, 19.65], [-5.84, 4.03, 19.65], [-7.3, 2.04, 19.73], [-10.22, 3.98, 21.64], [-8.76, 6.15, 21.73], [-8.76, 1.98, 21.73], [-10.22, 8.31, 21.81], [-7.3, 1.94, 23.71], [-0.02, 4.06, 23.78], [-0.03, 8.24, 23.81], [-7.26, 6.24, 23.87], [-10.24, 8.13, 25.84], [-8.68, 1.89, 25.91], [-8.75, 6.19, 25.82], [-10.15, 4.14, 25.92], [-7.62, 6.05, 27.98], [-11.53, 8.12, 28.12], [-0.36, 4.28, 27.41], [-7.37, 2.02, 28.16], [-6.06, 5.63, 53.64], [-5.3, 0.37, 52.34], [-7.18, 3.06, 52.24], [-7.05, 7.03, 52.27], [-8.15, 0.29, 50.69], [-6.21, 5.84, 50.43], [-7.13, 2.99, 48.81], [-5.22, 0.26, 48.8], [-9.08, 1.61, 48.79], [-6.16, 5.77, 47.09], [-8.11, 0.23, 47.09], [-5.19, 0.23, 45.35], [-7.14, 3.0, 45.35], [-7.14, 7.16, 45.35], [-8.11, 0.23, 43.61], [-6.16, 5.77, 43.61], [-7.14, 3.0, 41.87], [-5.19, 0.23, 41.87], [-9.08, 1.61, 41.87], [-6.16, 5.77, 40.13], [-8.11, 0.23, 40.13], [-5.19, 0.23, 38.39], [-7.14, 3.0, 38.39], [-7.14, 7.16, 38.39], [-8.11, 0.23, 36.65], [-6.16, 5.77, 36.65], [-7.13, 2.98, 34.93], [-5.21, 0.26, 35.03], [-9.12, 1.59, 34.94], [-6.23, 5.85, 33.38], [-8.2, 0.25, 33.03], [-5.39, 0.45, 31.43], [-7.19, 3.13, 31.71], [-7.05, 7.06, 31.62], [-5.89, 5.68, 30.22], [-9.95, 2.85, 53.64], [-9.19, 5.92, 52.34], [-11.07, 0.29, 52.24], [-10.94, 4.26, 52.27], [-0.37, 5.84, 50.69], [-10.1, 3.06, 50.43], [-11.02, 0.22, 48.81], [-9.11, 5.81, 48.8], [-1.29, 7.16, 48.79], [-10.06, 3.0, 47.09], [-0.32, 5.77, 47.09], [-9.08, 5.77, 45.35], [-11.03, 0.23, 45.35], [-11.03, 4.39, 45.35], [-0.32, 5.77, 43.61], [-10.06, 3.0, 43.61], [-11.03, 0.23, 41.87], [-9.08, 5.77, 41.87], [-1.3, 7.16, 41.87], [-10.06, 3.0, 40.13], [-0.32, 5.77, 40.13], [-9.08, 5.77, 38.39], [-11.03, 0.23, 38.39], [-11.03, 4.39, 38.39], [-0.32, 5.77, 36.65], [-10.06, 3.0, 36.65], [-11.03, 0.21, 34.95], [-9.13, 5.81, 34.99], [-1.26, 7.18, 34.96], [-10.11, 3.08, 33.17], [-0.31, 5.79, 32.94], [-9.07, 5.92, 31.05], [-11.09, 0.2, 31.2], [-10.92, 4.25, 31.34], [-9.86, 2.88, 29.83], [-2.17, 0.08, 53.64], [-1.4, 3.15, 52.34], [-3.28, 5.84, 52.24], [-3.16, 1.49, 52.27], [-4.26, 3.07, 50.69], [-2.32, 0.29, 50.43], [-3.24, 5.77, 48.81], [-1.33, 3.03, 48.8], [-5.19, 4.38, 48.79], [-2.27, 0.23, 47.09], [-4.22, 3.0, 47.09], [-1.3, 3.0, 45.35], [-3.24, 5.77, 45.35], [-3.24, 1.61, 45.35], [-4.22, 3.0, 43.61], [-2.27, 0.23, 43.61], [-3.24, 5.77, 41.87], [-1.3, 3.0, 41.87], [-5.19, 4.39, 41.87], [-2.27, 0.23, 40.13], [-4.22, 3.0, 40.13], [-1.3, 3.0, 38.39], [-3.24, 5.77, 38.39], [-3.24, 1.61, 38.39], [-4.22, 3.0, 36.65], [-2.27, 0.23, 36.65], [-3.2, 5.77, 34.94], [-1.29, 3.0, 34.98], [-5.18, 4.39, 35.04], [-2.3, 0.3, 33.23], [-4.21, 3.09, 33.08], [-1.49, 3.2, 31.0], [-3.25, 5.88, 31.76], [-3.23, 1.55, 31.56], [-2.59, 0.14, 29.91]], "relaxed_positions_A": [[-1.53, 1.68, 6.84], [-6.25, 3.92, 7.58], [-0.42, 8.0, 7.65], [-1.76, 6.08, 7.0], [-4.37, 7.96, 9.18], [-2.9, 1.8, 9.12], [-2.91, 5.97, 9.19], [-4.36, 3.97, 9.35], [-1.47, 5.92, 11.23], [-5.86, 8.09, 11.35], [-5.86, 3.9, 11.35], [-1.51, 1.92, 11.38], [-4.38, 3.85, 13.32], [-2.92, 6.02, 13.41], [-2.92, 1.86, 13.41], [-4.38, 8.18, 13.49], [-1.46, 1.8, 15.4], [0.0, 3.97, 15.49], [-5.84, 8.13, 15.49], [-1.46, 6.13, 15.57], [-4.38, 8.08, 17.48], [-2.92, 1.92, 17.57], [-2.92, 6.08, 17.57], [-4.38, 4.09, 17.65], [-1.46, 6.03, 19.56], [-5.84, 8.19, 19.65], [0.0, 4.03, 19.65], [-1.46, 2.04, 19.73], [-4.38, 3.98, 21.64], [-2.92, 6.15, 21.73], [-2.92, 1.98, 21.73], [-4.38, 8.31, 21.81], [-1.51, 1.91, 23.76], [-5.8, 4.07, 23.82], [-5.82, 8.27, 23.8], [-1.47, 6.24, 23.89], [-4.49, 8.2, 25.87], [-2.92, 1.98, 25.99], [-2.92, 6.3, 25.9], [-4.35, 4.21, 26.03], [-1.7, 6.15, 28.05], [-5.73, 8.18, 28.24], [-6.38, 4.05, 27.37], [-1.26, 2.16, 28.1], [-7.37, 1.68, 6.84], [-0.41, 3.92, 7.58], [-6.26, 8.0, 7.65], [-7.6, 6.08, 7.0], [-10.21, 7.96, 9.18], [-8.74, 1.8, 9.12], [-8.75, 5.97, 9.19], [-10.2, 3.97, 9.35], [-7.31, 5.92, 11.23], [-0.02, 8.09, 11.35], [-0.02, 3.9, 11.35], [-7.34, 1.92, 11.38], [-10.22, 3.85, 13.32], [-8.76, 6.02, 13.41], [-8.76, 1.86, 13.41], [-10.22, 8.18, 13.49], [-7.3, 1.8, 15.4], [-5.84, 3.97, 15.49], [0.0, 8.13, 15.49], [-7.3, 6.13, 15.57], [-10.22, 8.08, 17.48], [-8.76, 1.92, 17.57], [-8.76, 6.08, 17.57], [-10.22, 4.09, 17.65], [-7.3, 6.03, 19.56], [0.0, 8.19, 19.65], [-5.84, 4.03, 19.65], [-7.3, 2.04, 19.73], [-10.22, 3.98, 21.64], [-8.76, 6.15, 21.73], [-8.76, 1.98, 21.73], [-10.22, 8.31, 21.81], [-7.3, 1.93, 23.7], [-0.03, 4.05, 23.78], [-0.03, 8.24, 23.81], [-7.25, 6.25, 23.87], [-10.23, 8.14, 25.83], [-8.68, 1.91, 25.92], [-8.75, 6.2, 25.82], [-10.14, 4.16, 25.9], [-7.64, 6.08, 27.98], [-11.53, 8.13, 28.12], [-0.34, 4.3, 27.41], [-7.37, 2.03, 28.17], [-6.06, 5.62, 53.66], [-5.29, 0.37, 52.36], [-7.17, 3.06, 52.26], [-7.05, 7.03, 52.29], [-8.15, 0.29, 50.71], [-6.2, 5.83, 50.45], [-7.13, 2.99, 48.84], [-5.21, 0.26, 48.82], [-9.08, 1.6, 48.82], [-6.16, 5.77, 47.11], [-8.11, 0.22, 47.11], [-5.19, 0.22, 45.37], [-7.13, 2.99, 45.37], [-7.13, 7.16, 45.37], [-8.11, 0.22, 43.63], [-6.16, 5.77, 43.63], [-7.13, 2.99, 41.89], [-5.19, 0.22, 41.89], [-9.08, 1.61, 41.89], [-6.16, 5.77, 40.15], [-8.11, 0.22, 40.15], [-5.19, 0.22, 38.41], [-7.13, 2.99, 38.41], [-7.13, 7.16, 38.41], [-8.11, 0.22, 36.67], [-6.16, 5.77, 36.67], [-7.14, 2.97, 34.94], [-5.2, 0.25, 35.01], [-9.11, 1.6, 34.94], [-6.24, 5.83, 33.38], [-8.2, 0.24, 33.05], [-5.37, 0.41, 31.46], [-7.2, 3.12, 31.7], [-7.06, 7.05, 31.64], [-5.89, 5.67, 30.2], [-9.95, 2.85, 53.66], [-9.18, 5.92, 52.36], [-11.06, 0.28, 52.26], [-10.94, 4.26, 52.29], [-0.36, 5.84, 50.71], [-10.1, 3.06, 50.45], [-11.02, 0.21, 48.84], [-9.11, 5.8, 48.82], [-1.29, 7.15, 48.82], [-10.05, 2.99, 47.11], [-0.32, 5.77, 47.11], [-9.08, 5.77, 45.37], [-11.02, 0.22, 45.37], [-11.02, 4.38, 45.37], [-0.32, 5.77, 43.63], [-10.05, 2.99, 43.63], [-11.02, 0.22, 41.89], [-9.08, 5.77, 41.89], [-1.29, 7.16, 41.89], [-10.05, 2.99, 40.15], [-0.32, 5.77, 40.15], [-9.08, 5.77, 38.41], [-11.02, 0.22, 38.41], [-11.02, 4.38, 38.41], [-0.32, 5.77, 36.67], [-10.05, 2.99, 36.67], [-11.03, 0.21, 34.97], [-9.12, 5.78, 34.97], [-1.26, 7.17, 34.96], [-10.1, 3.07, 33.18], [-0.31, 5.79, 32.96], [-9.1, 5.92, 31.04], [-11.1, 0.22, 31.22], [-10.92, 4.26, 31.35], [-9.86, 2.87, 29.81], [-2.16, 0.07, 53.66], [-1.4, 3.14, 52.36], [-3.28, 5.83, 52.26], [-3.16, 1.48, 52.29], [-4.26, 3.06, 50.71], [-2.31, 0.28, 50.45], [-3.23, 5.76, 48.84], [-1.32, 3.03, 48.82], [-5.18, 4.38, 48.82], [-2.27, 0.22, 47.11], [-4.21, 2.99, 47.11], [-1.29, 2.99, 45.37], [-3.24, 5.77, 45.37], [-3.24, 1.61, 45.37], [-4.21, 2.99, 43.63], [-2.27, 0.22, 43.63], [-3.24, 5.77, 41.89], [-1.29, 2.99, 41.89], [-5.19, 4.38, 41.89], [-2.27, 0.22, 40.15], [-4.21, 2.99, 40.15], [-1.29, 2.99, 38.41], [-3.24, 5.77, 38.41], [-3.24, 1.61, 38.41], [-4.21, 2.99, 36.67], [-2.27, 0.22, 36.67], [-3.21, 5.78, 34.95], [-1.28, 3.01, 34.95], [-5.19, 4.39, 35.03], [-2.28, 0.3, 33.23], [-4.21, 3.08, 33.09], [-1.48, 3.19, 31.01], [-3.26, 5.89, 31.75], [-3.23, 1.55, 31.57], [-2.63, 0.16, 29.87]], "largest_force_eV_per_A": 0.029}, "notes_on_the_results": {"warnings": ["Ca₃BiN's bare levels, and so the dipole, are those of its partly filled plane, and may be far from a real surface's. So may the line-up, where the crystals hardly bond.", "The comparison with measurements had no search of the whole zone, and took every spin–orbit shift from r²SCAN, so it doesn't test how the edges of Ca₃BiN are found here."], "why_null": "Values of valence_offset_eV, conduction_offset_eV, interface_dipole_eV and alignment that aren't known to be sound are left out."}, "run_times": ["structure search with the learned potential PET-MAD and D3 (193 atoms): 284 s on 16 vCPUs (AMD EPYC).", "r²SCAN+rVV10 potentials and edges of a bulk crystal in our DFT code, 2 runs (4 to 5 atoms): 5 to 6 s each on 16 vCPUs (AMD EPYC).", "HSE06 band edges of a bulk crystal in our DFT code, 2 runs (4 to 5 atoms): 7 s each on 16 vCPUs (AMD EPYC).", "r²SCAN+rVV10 relaxation of a slab in our DFT code, 3 runs (88 to 193 atoms): 152 to 728 s each on 16 vCPUs (Intel Xeon).", "r²SCAN+rVV10 single point of a slab in our DFT code, 3 runs (88 to 193 atoms): 113 to 710 s each on 16 vCPUs (AMD EPYC, Intel Xeon).", "HSE06 band edges of InGaAs₂, at listed points and over the zone, in our DFT code (4 atoms): 11 s on 16 vCPUs (Intel Xeon).", "HSE06 band edges of Ca₃BiN, at listed points and over the zone, in our DFT code (5 atoms): 8 s on 16 vCPUs (AMD EPYC).", "HSE06 band edges of Ca₃BiN over the zone, without and with spin–orbit coupling, each started from r²SCAN, in our DFT code (5 atoms): 58 s on 16 vCPUs (Intel Xeon)."]}